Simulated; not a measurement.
{"material": "C2/m Ca₃V₂O₈(100) on P2₁/c GeS₂(001)", "family": "junctions of semiconductors and insulators", "design": {"substrate": "GeS2", "film": "Ca3V2O8", "fit": 1}, "method": "One abrupt interface between two stoichiometric slabs in vacuum, at 0 K, with the film strained to the substrate. Indices are on the axes of each space group's standard setting. Each crystal was relaxed beforehand in r²SCAN+rVV10 in VASP. The learned potential PET-MAD ranked its faces and endings, and with D3 chose the arrangement, and but for magnetic metals and some other magnets set the film's thinning and inner displacements and each slab's far face, which DFT holds as they are. r²SCAN+rVV10 in our DFT code (PAW, 480 eV, dipole correction) relaxed up to 6 Å on each side of the interface, and the same atoms of each slab alone, for up to three pairs of endings. The values are those of the pair with the highest work of separation less the cost of its two cuts, which is the potential's less what the bare slabs gain in DFT. Band edges are those of the unstrained bulk crystals in HSE06, plus any spin–orbit shift from r²SCAN in VASP, lined up by the atoms' potentials in each slab's middle, and followed to the interface along any field there.", "check_against_measurements": {"summary": "The valence offsets were compared with published measurements on 103 pairs, whatever face was measured, and the conduction offsets on 40, many of them derived from measured gaps. They were 0.91 and 0.93 eV off (root mean square). Half of the valence offsets were within 0.38 eV, but 19 missed by over 1 eV, and the worst by 3.9 eV. Sorted afterwards, those with a face that is said to be made neutral by a partly filled plane, or with a warning of a field, did no better than predicting no change, and those with a gap of over 6 eV were about 1.2 eV off. The work and the dipole are unchecked. About a fifth of the library was added after this comparison: most of its magnets, ordered alloys and semimetals, every crystal of over 24 atoms, and those with Pr, Nd or a noble gas.", "properties": {"valence offset": {"bar": "missed, with a mean error in a change of 0.92 eV, against a bar of 0.35 and 1.76 for predicting no change", "least_change_taken_as_resolved": "0.95 eV"}, "conduction offset": {"bar": "missed, with a mean error in a change of 0.70 eV, against a bar of 0.35 and 1.42 for predicting no change", "least_change_taken_as_resolved": "0.95 eV"}}}, "known_limit": "Our DFT code often warns that a k-mesh, which is shifted off Γ, lacks the crystal's symmetry. For 107 bulk crystals with that warning, the HSE06 gaps were within 0.1 eV of VASP's. Its effect on the slabs is untested.", "warnings": ["Only those faces of GeS₂ that have small cells were tried, so it may have one of lower energy.", "Nothing tests how far the two crystals would react in time, or whether this interface could be grown. Other faces, endings or oxygen contents can give very different values."], "caution": "Some of these results are doubtful; see the notes after them.", "substrate": {"formula": "GeS2", "space_group": "P2_1/c", "lattice_lengths_A": [6.717, 16.117, 11.461], "face": "(001)", "cells_in_the_ending": 1, "outer_planes_before_relaxing": "S₅, S at 0.5 Å, Ge₄S₂ at 1.3 Å, Ge₄S₂ at 2.2 Å", "on_the_relaxed_bare_face": "each element's outermost atom lies at a depth of 0.0 Å for S and 1.3 Å for Ge", "hse06_gap_eV": 3.46, "r2scan_rvv10_gap_without_spin_orbit_coupling_eV": 2.72, "spin_orbit_coupling_included": true, "bare_ionisation_energy_eV": 7.13, "bare_electron_affinity_eV": 3.67}, "film": {"formula": "Ca3V2O8", "space_group": "C2/m", "lattice_lengths_A": [9.512, 5.483, 7.035], "face": "(100)", "cells_in_the_ending": 1, "outer_planes_before_relaxing": "O, CaO at 0.4 Å, V at 1.2 Å, CaO₂ at 1.9 Å (the cut goes through a plane of O₂, and leaves it partly filled, with O)", "on_the_relaxed_bare_face": "each element's outermost atom lies at a depth of 0.0 Å for O, 0.6 Å for Ca and 1.2 Å for V", "note": "The lattice lengths are the unstrained crystal's, and the bare levels the strained film's.", "hse06_gap_eV": 5.0, "r2scan_rvv10_gap_without_spin_orbit_coupling_eV": 3.83, "spin_orbit_coupling_included": false, "bare_ionisation_energy_eV": 7.18, "bare_electron_affinity_eV": 2.17}, "fit": "3 cells of Ca₃V₂O₈(100) on 1 of GeS₂(001), with [001] along [100], in 108.3 Å² and 291 atoms; the film is strained by −2.0% and −4.5% in the plane and +5.7% along its normal", "values": {"valence_offset_eV": -0.87, "conduction_offset_eV": 0.67, "work_of_separation_J_per_m2": 0.41, "shortest_distance_across_A": 1.88, "interface_dipole_eV": -0.82, "alignment": "straddling (type I), with the lower conduction edge in GeS₂ and the higher valence edge in GeS₂"}, "standard_errors": {}, "definitions": {"valence_offset_eV": "The film's valence edge less the substrate's.", "conduction_offset_eV": "The film's conduction edge less the substrate's.", "work_of_separation_J_per_m2": "The energy to part the interface into two relaxed slabs, with the film still strained.", "shortest_distance_across_A": "The shortest distance between an atom of the substrate and one of the film.", "interface_dipole_eV": "How far joining raises the film's levels against the substrate's, from where a common vacuum level puts them."}, "search": ["the learned potential PET-MAD, with D3's dispersion, relaxed 32 placings, and has a work of separation of 0.43 J/m² for this one", "GeS₂ ends, before relaxing and in one cell of its face, in S₅, S at 0.5 Å, Ge₄S₂ at 1.3 Å, Ge₄S₂ at 2.2 Å", "Ca₃V₂O₈ ends, before relaxing and in one cell of its face, in O, CaO at 0.4 Å, V at 1.2 Å, CaO₂ at 1.9 Å (the cut goes through a plane of O₂, and leaves it partly filled, with O)"], "other_endings": [], "bonding": "shortest distance across 1.88 Å (O–Ge, the film's atom first); contacts within 1.17 times their covalent radii and 0.7 Å of both atoms' shortest: O–Ge 0.9 per nm² at 1.88 Å, Ca–S 4.6 per nm² at 2.95–3.18 Å", "structure": {"cell_A": [[6.717, 0.0, 0.0], [0.0, 16.117, 0.0], [0.0, 0.0, 60.48]], "symbols": "S S S S S S S Ge S Ge Ge Ge Ge Ge Ge S Ge S S S S S S S S S S S S S S Ge S Ge Ge Ge Ge Ge Ge S Ge S S S S S S S S S S S S S S Ge S Ge Ge Ge Ge Ge Ge S Ge S S S S S S S S S S S S S S Ge S Ge Ge Ge Ge Ge Ge S Ge S S S S S S S O Ca O V O O Ca O O V O Ca O O Ca O V O O Ca O O V O Ca O O Ca O V O O Ca O O V O Ca O O Ca O V O O Ca O O V O Ca O O Ca O V O O Ca O O V O Ca O O Ca O V O O Ca O O V O Ca O O Ca O V O O Ca O O V O Ca O O Ca O V O O Ca O O V O Ca O O Ca O V O O Ca O O V O Ca O O Ca O V O O Ca O O V O Ca O O Ca O V O O Ca O O V O Ca O O Ca O V O O Ca O O V O Ca O O Ca O V O O Ca O O V O Ca O O Ca O V O O Ca O O V O Ca O O Ca O V O O Ca O O V O Ca O", "substrate_atoms": 96, "positions_from_the_learned_potential_A": [[4.19, 5.24, 7.91], [0.81, 5.28, 7.91], [2.17, 1.76, 8.06], [5.54, 8.61, 8.19], [1.5, 14.32, 8.26], [4.84, 12.15, 8.34], [4.79, 15.66, 9.18], [2.59, 16.02, 9.21], [1.43, 10.85, 9.25], [2.5, 5.55, 9.31], [5.95, 10.47, 9.32], [5.85, 4.9, 9.33], [1.46, 12.94, 10.0], [1.34, 2.41, 10.04], [4.8, 13.6, 10.01], [5.87, 2.81, 10.09], [4.72, 7.97, 10.17], [2.52, 7.59, 10.21], [2.47, 4.09, 10.98], [5.81, 6.24, 11.09], [1.76, 0.55, 11.18], [5.15, 9.83, 11.3], [6.5, 13.31, 11.4], [3.11, 13.29, 11.42], [4.13, 2.71, 13.7], [0.73, 2.72, 13.72], [2.06, 6.24, 13.79], [5.47, 15.53, 13.97], [1.42, 9.82, 13.99], [4.75, 11.99, 14.15], [4.7, 8.47, 14.88], [2.5, 8.1, 14.93], [1.36, 13.26, 15.03], [2.43, 2.44, 15.1], [5.88, 13.65, 15.11], [5.77, 3.1, 15.13], [1.38, 11.16, 15.75], [1.26, 5.59, 15.78], [4.72, 10.5, 15.79], [5.79, 5.2, 15.86], [4.64, 0.04, 15.96], [2.45, 0.41, 16.01], [2.4, 3.93, 16.74], [5.72, 1.76, 16.9], [1.68, 7.47, 16.92], [5.08, 14.3, 17.1], [6.42, 10.77, 17.17], [3.02, 10.77, 17.19], [4.04, 5.35, 19.43], [0.64, 5.34, 19.45], [1.98, 1.82, 19.52], [5.38, 8.65, 19.7], [1.33, 14.36, 19.72], [4.66, 12.19, 19.88], [4.61, 15.71, 20.61], [2.42, 16.08, 20.66], [1.27, 10.92, 20.76], [2.34, 5.62, 20.83], [5.8, 10.52, 20.84], [5.68, 4.96, 20.86], [1.29, 13.01, 21.48], [1.18, 2.46, 21.51], [4.63, 13.68, 21.52], [5.7, 2.86, 21.59], [4.56, 8.02, 21.69], [2.36, 7.65, 21.74], [2.31, 4.13, 22.47], [5.64, 6.3, 22.63], [1.59, 0.59, 22.65], [5.0, 9.88, 22.83], [6.33, 13.4, 22.9], [2.93, 13.41, 22.92], [3.99, 2.92, 25.42], [0.69, 2.77, 25.39], [2.06, 6.17, 26.16], [5.19, 15.69, 25.38], [1.52, 9.82, 25.6], [4.64, 11.97, 25.54], [4.57, 8.58, 27.14], [2.37, 8.18, 26.87], [1.26, 13.41, 26.01], [2.33, 2.55, 26.85], [5.79, 13.74, 26.29], [5.72, 3.29, 26.73], [1.35, 11.48, 27.07], [0.93, 5.75, 28.3], [4.64, 10.78, 27.43], [5.61, 5.37, 27.37], [4.59, 0.11, 27.49], [2.43, 0.5, 27.77], [2.05, 3.75, 28.7], [5.73, 1.82, 28.43], [1.35, 7.95, 28.85], [5.32, 14.34, 28.39], [6.46, 11.21, 28.57], [2.89, 11.38, 28.68], [4.68, 4.93, 52.57], [5.37, 8.28, 51.86], [2.06, 4.78, 51.8], [3.57, 5.34, 51.37], [6.56, 4.04, 50.26], [6.7, 6.91, 50.46], [1.96, 8.41, 50.14], [3.68, 7.06, 50.96], [3.94, 4.31, 50.02], [0.11, 5.52, 49.48], [1.62, 5.42, 48.75], [5.19, 2.73, 48.76], [5.66, 5.7, 48.23], [3.02, 8.05, 48.02], [3.47, 5.43, 47.51], [0.29, 8.2, 47.5], [1.8, 2.74, 46.8], [4.72, 6.74, 45.92], [4.7, 4.15, 45.9], [6.69, 5.43, 45.87], [1.95, 4.12, 45.82], [1.97, 6.7, 45.85], [4.87, 8.12, 44.94], [6.38, 8.04, 44.24], [3.18, 5.41, 44.27], [3.67, 2.79, 43.71], [0.99, 5.39, 43.54], [1.47, 8.13, 42.98], [4.98, 5.49, 43.0], [6.5, 5.43, 42.3], [2.7, 4.05, 41.42], [2.68, 6.84, 41.4], [4.67, 8.12, 41.37], [6.64, 6.81, 41.32], [6.67, 4.02, 41.35], [2.85, 5.43, 40.44], [4.36, 5.36, 39.74], [1.16, 2.73, 39.77], [1.65, 5.47, 39.21], [5.68, 8.08, 39.04], [6.16, 5.44, 38.48], [2.96, 8.18, 38.5], [4.48, 2.74, 37.8], [0.68, 6.74, 36.92], [0.66, 4.15, 36.9], [2.65, 5.43, 36.87], [4.63, 4.12, 36.82], [4.65, 6.7, 36.85], [0.86, 8.11, 35.96], [2.38, 8.07, 35.24], [5.92, 5.47, 35.3], [6.23, 2.79, 34.76], [3.77, 5.49, 34.38], [4.19, 8.06, 33.89], [0.98, 5.24, 33.9], [2.5, 5.47, 33.2], [5.53, 4.29, 32.06], [5.57, 7.2, 31.99], [0.71, 8.5, 32.73], [2.54, 6.93, 32.34], [2.72, 4.1, 32.22], [5.67, 5.71, 31.1], [0.38, 5.57, 30.09], [4.02, 2.81, 30.73], [4.34, 5.79, 30.14], [4.68, 15.67, 52.57], [5.37, 2.91, 51.86], [2.06, 15.52, 51.8], [3.57, 16.09, 51.37], [6.56, 14.78, 50.26], [6.7, 1.54, 50.46], [1.96, 3.04, 50.14], [3.68, 1.69, 50.96], [3.94, 15.06, 50.02], [0.11, 0.15, 49.48], [1.62, 0.04, 48.75], [5.19, 13.48, 48.76], [5.66, 0.33, 48.23], [3.02, 2.68, 48.02], [3.47, 0.05, 47.51], [0.29, 2.83, 47.5], [1.8, 13.48, 46.8], [4.72, 1.37, 45.92], [4.7, 14.9, 45.9], [6.69, 0.06, 45.87], [1.95, 14.87, 45.82], [1.97, 1.33, 45.85], [4.87, 2.75, 44.94], [6.38, 2.67, 44.24], [3.18, 0.04, 44.27], [3.67, 13.53, 43.71], [0.99, 0.02, 43.54], [1.47, 2.76, 42.98], [4.98, 0.12, 43.0], [6.5, 0.05, 42.3], [2.7, 14.8, 41.42], [2.68, 1.47, 41.4], [4.67, 2.75, 41.37], [6.64, 1.43, 41.32], [6.67, 14.76, 41.35], [2.85, 0.06, 40.44], [4.36, 16.1, 39.74], [1.16, 13.47, 39.77], [1.65, 0.1, 39.21], [5.68, 2.7, 39.04], [6.16, 0.07, 38.48], [2.96, 2.81, 38.5], [4.48, 13.48, 37.8], [0.68, 1.37, 36.92], [0.66, 14.9, 36.9], [2.65, 0.06, 36.87], [4.63, 14.87, 36.82], [4.65, 1.33, 36.85], [0.79, 2.75, 35.94], [2.24, 2.86, 35.1], [5.82, 0.03, 35.2], [6.35, 13.34, 34.72], [3.62, 0.44, 34.55], [4.13, 2.8, 33.88], [0.96, 0.28, 33.97], [2.49, 0.21, 33.28], [5.4, 15.13, 32.99], [5.61, 1.7, 32.02], [0.71, 2.93, 32.73], [2.68, 1.58, 32.26], [2.7, 14.81, 32.54], [5.66, 16.11, 31.59], [0.38, 15.5, 31.0], [3.72, 13.61, 30.78], [4.42, 15.82, 30.48], [4.68, 10.3, 52.57], [5.37, 13.65, 51.86], [2.06, 10.15, 51.8], [3.57, 10.71, 51.37], [6.56, 9.41, 50.26], [6.7, 12.29, 50.46], [1.96, 13.79, 50.14], [3.68, 12.44, 50.96], [3.94, 9.69, 50.02], [0.11, 10.9, 49.48], [1.62, 10.79, 48.75], [5.19, 8.11, 48.76], [5.66, 11.08, 48.23], [3.02, 13.42, 48.02], [3.47, 10.8, 47.51], [0.29, 13.57, 47.5], [1.8, 8.11, 46.8], [4.72, 12.11, 45.92], [4.7, 9.52, 45.9], [6.69, 10.81, 45.87], [1.95, 9.49, 45.82], [1.97, 12.08, 45.85], [4.87, 13.49, 44.94], [6.38, 13.42, 44.24], [3.18, 10.79, 44.27], [3.67, 8.16, 43.71], [0.99, 10.76, 43.54], [1.47, 13.5, 42.98], [4.98, 10.86, 43.0], [6.5, 10.8, 42.3], [2.7, 9.42, 41.42], [2.68, 12.21, 41.4], [4.67, 13.49, 41.37], [6.64, 12.18, 41.32], [6.67, 9.39, 41.35], [2.85, 10.81, 40.44], [4.36, 10.73, 39.74], [1.16, 8.1, 39.77], [1.65, 10.85, 39.21], [5.68, 13.45, 39.04], [6.16, 10.82, 38.48], [2.96, 13.55, 38.5], [4.48, 8.11, 37.8], [0.68, 12.11, 36.92], [0.66, 9.52, 36.9], [2.65, 10.81, 36.87], [4.63, 9.49, 36.82], [4.65, 12.08, 36.85], [0.84, 13.49, 35.96], [2.36, 13.62, 35.28], [5.87, 10.83, 35.25], [6.35, 7.9, 34.76], [3.67, 11.15, 34.54], [4.13, 13.43, 33.94], [1.09, 10.59, 34.15], [2.52, 10.87, 33.3], [5.47, 9.84, 33.07], [5.42, 12.49, 31.89], [0.59, 13.76, 32.59], [2.5, 12.3, 32.34], [2.86, 9.42, 32.49], [5.7, 10.75, 31.63], [0.56, 10.37, 31.27], [3.7, 8.09, 30.63], [4.7, 10.1, 30.43]], "relaxed_positions_A": [[4.19, 5.24, 7.91], [0.81, 5.28, 7.91], [2.17, 1.76, 8.06], [5.54, 8.61, 8.19], [1.5, 14.32, 8.26], [4.84, 12.15, 8.34], [4.79, 15.66, 9.18], [2.59, 16.02, 9.21], [1.43, 10.85, 9.25], [2.5, 5.55, 9.31], [5.95, 10.47, 9.32], [5.85, 4.9, 9.33], [1.46, 12.94, 10.0], [1.34, 2.41, 10.04], [4.8, 13.6, 10.01], [5.87, 2.81, 10.09], [4.72, 7.97, 10.17], [2.52, 7.59, 10.21], [2.47, 4.09, 10.98], [5.81, 6.24, 11.09], [1.76, 0.55, 11.18], [5.15, 9.83, 11.3], [6.5, 13.31, 11.4], [3.11, 13.29, 11.42], [4.13, 2.71, 13.7], [0.73, 2.72, 13.72], [2.06, 6.24, 13.79], [5.47, 15.53, 13.97], [1.42, 9.82, 13.99], [4.75, 11.99, 14.15], [4.7, 8.47, 14.88], [2.5, 8.1, 14.93], [1.36, 13.26, 15.03], [2.43, 2.44, 15.1], [5.88, 13.65, 15.11], [5.77, 3.1, 15.13], [1.38, 11.16, 15.75], [1.26, 5.59, 15.78], [4.72, 10.5, 15.79], [5.79, 5.2, 15.86], [4.64, 0.04, 15.96], [2.45, 0.41, 16.01], [2.4, 3.93, 16.74], [5.72, 1.76, 16.9], [1.68, 7.47, 16.92], [5.08, 14.3, 17.1], [6.42, 10.77, 17.17], [3.02, 10.77, 17.19], [4.04, 5.35, 19.43], [0.64, 5.34, 19.45], [1.98, 1.82, 19.52], [5.38, 8.65, 19.7], [1.33, 14.36, 19.72], [4.66, 12.19, 19.88], [4.61, 15.71, 20.61], [2.42, 16.08, 20.66], [1.27, 10.92, 20.76], [2.34, 5.62, 20.83], [5.8, 10.52, 20.84], [5.68, 4.96, 20.86], [1.29, 13.01, 21.48], [1.18, 2.46, 21.51], [4.63, 13.68, 21.52], [5.7, 2.86, 21.59], [4.56, 8.02, 21.69], [2.36, 7.65, 21.74], [2.31, 4.13, 22.47], [5.64, 6.3, 22.63], [1.59, 0.59, 22.65], [5.0, 9.88, 22.83], [6.33, 13.4, 22.9], [2.93, 13.41, 22.92], [4.0, 2.91, 25.41], [0.7, 2.77, 25.37], [2.06, 6.18, 26.16], [5.2, 15.69, 25.38], [1.51, 9.82, 25.6], [4.63, 11.98, 25.55], [4.57, 8.59, 27.12], [2.37, 8.19, 26.88], [1.27, 13.42, 26.0], [2.34, 2.55, 26.84], [5.79, 13.74, 26.29], [5.74, 3.28, 26.73], [1.35, 11.48, 27.07], [0.94, 5.74, 28.3], [4.65, 10.78, 27.43], [5.61, 5.36, 27.36], [4.6, 0.1, 27.49], [2.43, 0.5, 27.75], [2.06, 3.74, 28.7], [5.74, 1.82, 28.44], [1.34, 7.94, 28.86], [5.33, 14.33, 28.4], [6.47, 11.22, 28.58], [2.89, 11.36, 28.69], [4.68, 4.93, 52.58], [5.37, 8.29, 51.86], [2.05, 4.78, 51.8], [3.56, 5.35, 51.38], [6.55, 4.04, 50.26], [6.7, 6.92, 50.47], [1.96, 8.42, 50.15], [3.67, 7.07, 50.97], [3.94, 4.32, 50.02], [0.1, 5.53, 49.48], [1.61, 5.42, 48.76], [5.19, 2.74, 48.76], [5.65, 5.71, 48.23], [3.02, 8.05, 48.02], [3.46, 5.43, 47.52], [0.28, 8.2, 47.51], [1.79, 2.74, 46.8], [4.71, 6.74, 45.93], [4.7, 4.16, 45.9], [6.68, 5.44, 45.87], [1.94, 4.13, 45.82], [1.96, 6.71, 45.85], [4.86, 8.12, 44.95], [6.38, 8.05, 44.24], [3.18, 5.42, 44.27], [3.66, 2.79, 43.71], [0.98, 5.4, 43.54], [1.46, 8.13, 42.98], [4.98, 5.5, 43.01], [6.49, 5.43, 42.3], [2.69, 4.06, 41.43], [2.68, 6.84, 41.4], [4.67, 8.12, 41.37], [6.64, 6.81, 41.32], [6.66, 4.02, 41.35], [2.84, 5.44, 40.45], [4.36, 5.36, 39.74], [1.16, 2.73, 39.77], [1.64, 5.48, 39.21], [5.68, 8.08, 39.04], [6.16, 5.45, 38.48], [2.96, 8.18, 38.51], [4.47, 2.74, 37.8], [0.67, 6.74, 36.93], [0.66, 4.16, 36.9], [2.65, 5.44, 36.87], [4.62, 4.13, 36.82], [4.64, 6.71, 36.85], [0.86, 8.12, 35.96], [2.37, 8.07, 35.25], [5.92, 5.47, 35.3], [6.23, 2.8, 34.76], [3.77, 5.5, 34.36], [4.19, 8.06, 33.88], [0.98, 5.25, 33.91], [2.49, 5.47, 33.19], [5.53, 4.28, 32.06], [5.57, 7.2, 31.98], [0.7, 8.5, 32.73], [2.52, 6.93, 32.32], [2.71, 4.1, 32.22], [5.67, 5.7, 31.1], [0.39, 5.58, 30.1], [4.03, 2.83, 30.75], [4.34, 5.78, 30.13], [4.68, 15.68, 52.58], [5.37, 2.91, 51.86], [2.05, 15.53, 51.8], [3.56, 16.09, 51.38], [6.55, 14.79, 50.26], [6.7, 1.55, 50.47], [1.96, 3.05, 50.15], [3.67, 1.7, 50.97], [3.94, 15.06, 50.02], [0.1, 0.16, 49.48], [1.61, 0.05, 48.76], [5.19, 13.48, 48.76], [5.65, 0.34, 48.23], [3.02, 2.68, 48.02], [3.46, 0.06, 47.52], [0.28, 2.83, 47.51], [1.79, 13.49, 46.8], [4.71, 1.37, 45.93], [4.7, 14.9, 45.9], [6.68, 0.06, 45.87], [1.94, 14.87, 45.82], [1.96, 1.34, 45.85], [4.86, 2.75, 44.95], [6.38, 2.68, 44.24], [3.18, 0.05, 44.27], [3.66, 13.54, 43.71], [0.98, 0.02, 43.54], [1.46, 2.76, 42.98], [4.98, 0.12, 43.01], [6.49, 0.06, 42.3], [2.69, 14.8, 41.43], [2.68, 1.47, 41.4], [4.67, 2.75, 41.37], [6.64, 1.44, 41.32], [6.66, 14.77, 41.35], [2.84, 0.07, 40.45], [4.36, 16.11, 39.74], [1.16, 13.48, 39.77], [1.64, 0.11, 39.21], [5.68, 2.71, 39.04], [6.16, 0.08, 38.48], [2.96, 2.81, 38.51], [4.47, 13.49, 37.8], [0.67, 1.37, 36.93], [0.66, 14.9, 36.9], [2.65, 0.06, 36.87], [4.62, 14.87, 36.82], [4.64, 1.34, 36.85], [0.78, 2.76, 35.95], [2.24, 2.86, 35.12], [5.81, 0.03, 35.2], [6.35, 13.34, 34.73], [3.62, 0.44, 34.55], [4.12, 2.81, 33.88], [0.96, 0.29, 33.97], [2.5, 0.21, 33.28], [5.4, 15.14, 32.99], [5.61, 1.69, 32.01], [0.7, 2.92, 32.74], [2.68, 1.58, 32.26], [2.7, 14.8, 32.55], [5.67, 16.1, 31.59], [0.39, 15.49, 31.02], [3.71, 13.62, 30.78], [4.43, 15.8, 30.47], [4.68, 10.31, 52.58], [5.37, 13.66, 51.86], [2.05, 10.16, 51.8], [3.56, 10.72, 51.38], [6.55, 9.42, 50.26], [6.7, 12.29, 50.47], [1.96, 13.79, 50.15], [3.67, 12.44, 50.97], [3.94, 9.69, 50.02], [0.1, 10.9, 49.48], [1.61, 10.79, 48.76], [5.19, 8.11, 48.76], [5.65, 11.08, 48.23], [3.02, 13.43, 48.02], [3.46, 10.8, 47.52], [0.28, 13.58, 47.51], [1.79, 8.12, 46.8], [4.71, 12.12, 45.93], [4.7, 9.53, 45.9], [6.68, 10.81, 45.87], [1.94, 9.5, 45.82], [1.96, 12.08, 45.85], [4.86, 13.5, 44.95], [6.38, 13.42, 44.24], [3.18, 10.79, 44.27], [3.66, 8.16, 43.71], [0.98, 10.77, 43.54], [1.46, 13.51, 42.98], [4.98, 10.87, 43.01], [6.49, 10.8, 42.3], [2.69, 9.43, 41.43], [2.68, 12.22, 41.4], [4.67, 13.5, 41.37], [6.64, 12.18, 41.32], [6.66, 9.4, 41.35], [2.84, 10.81, 40.45], [4.36, 10.74, 39.74], [1.16, 8.11, 39.77], [1.64, 10.85, 39.21], [5.68, 13.45, 39.04], [6.16, 10.82, 38.48], [2.96, 13.56, 38.51], [4.47, 8.12, 37.8], [0.67, 12.12, 36.93], [0.66, 9.53, 36.9], [2.65, 10.81, 36.87], [4.62, 9.5, 36.82], [4.64, 12.08, 36.85], [0.84, 13.5, 35.97], [2.36, 13.62, 35.29], [5.86, 10.83, 35.25], [6.35, 7.9, 34.76], [3.67, 11.16, 34.53], [4.12, 13.43, 33.94], [1.1, 10.59, 34.16], [2.51, 10.87, 33.3], [5.47, 9.84, 33.09], [5.41, 12.49, 31.89], [0.58, 13.75, 32.6], [2.5, 12.3, 32.33], [2.87, 9.41, 32.49], [5.7, 10.74, 31.64], [0.57, 10.38, 31.3], [3.71, 8.09, 30.62], [4.72, 10.08, 30.43]], "largest_force_eV_per_A": 0.023}, "notes_on_the_results": {"warnings": ["In the slab of Ca₃V₂O₈, the elements' potentials have shifted from the bulk's by amounts that differ by 0.34 eV, and their mean places its edges.", "Ca₃V₂O₈'s bare levels, and so the dipole, are those of its partly filled plane, and may be far from a real surface's. So may the line-up, where the crystals hardly bond.", "In the joined cell, through much of the slab of Ca₃V₂O₈, some distances between neighbours have changed by about 0.3 Å beyond any strain, so it may no longer have the structure that is named."]}, "run_times": ["structure search with the learned potential PET-MAD and D3 (291 atoms): 1,505 s on 16 vCPUs (AMD EPYC).", "r²SCAN+rVV10 potentials and edges of a bulk crystal in our DFT code, 2 runs (13 to 48 atoms): 6 to 17 s each on 16 vCPUs (AMD EPYC).", "HSE06 band edges of a bulk crystal in our DFT code (48 atoms): 70 s on 60 vCPUs (Intel Xeon).", "HSE06 band edges of a bulk crystal in our DFT code (13 atoms): 10 s on 16 vCPUs (AMD EPYC).", "r²SCAN+rVV10 relaxation of a slab in our DFT code (291 atoms): 594 s on 60 vCPUs (Intel Xeon).", "r²SCAN+rVV10 single point of a slab in our DFT code (291 atoms): 570 s on 60 vCPUs (AMD EPYC).", "r²SCAN+rVV10 relaxation of a slab in our DFT code, 2 runs (96 to 195 atoms): 60 to 377 s each on 16 vCPUs (AMD EPYC).", "r²SCAN+rVV10 single point of a slab in our DFT code, 2 runs (96 to 195 atoms): 49 to 207 s each on 16 vCPUs (AMD EPYC)."]}